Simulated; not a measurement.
{"property": "binding of a point defect to a dislocation", "host": "Pt", "host_structure": "fcc", "dislocation": "1/2⟨110⟩ 60° dislocation", "burgers_vector": "1/2⟨110⟩, 2.77 Å long", "line": "⟨110⟩", "glide_plane": "{111}", "defect": "interstitial B", "series": ["Interstitials at the 1/2⟨110⟩ 60° dislocation in Pt, by defect", "Interstitial B at the dislocations of Pt, by dislocation", "Interstitial B at the 1/2⟨110⟩ 60° dislocation in fcc elements, by host"], "definition": "The defect's energy in the perfect crystal less that at its best place found at the core, each over the same cell without it, so that a positive value means attraction. The defect is defined by the atoms added and removed, and may take any shape.", "cell": "A periodic cell of 630 atoms, 8.3 Å long along the line, has two straight dislocations of opposite sign. Each lies 22 Å from the nearest other, and the cell was strained to cancel its mean normal stresses across the line, which leaves shear stresses of up to 0.9 GPa. Like dislocations repeat every 42 Å on a glide plane, which makes a split or spread core narrower than a lone one. One dislocation takes the defect.", "method": "Plane-wave PAW DFT in our DFT code, at 0 K, with no vibrations or spin–orbit coupling. Every run has a cutoff of 330 eV (the middle of its fade, and below the program's default for many elements), with our DFT code's larger frozen core for Pt, and Gaussian smearing of 0.25 eV. PBEsol relaxed the structures, at its own lattice. The values in r²SCAN and RPBE are single points on those, scaled to each one's own volume. Each supercell's energy follows our DFT code's search for lower electronic states, magnetic ones included. The reference is a perfect supercell of 243 atoms with the same length along the line. Forces are under 0.02 eV/Å, with the atoms over 11 Å across the line from the defect held, on a 1×1×2 k-mesh that is shifted by a quarter step. Half-shifted meshes of 2×2×8 and 3×3×8 in the two cells, run from the same moments with no new search, change PBEsol's binding by -0.04 eV, which is added to each method's value. They also decide between places within 0.08 eV.", "search": "At the core the learned potential PET-MAD made 72 relaxations, from unlike hollows and other places and from random leaps. DFT relaxed 4 structures: the lowest of those. The perfect crystal was searched likewise, with 1 in DFT.", "known_errors": "This kind of calculation narrowly missed its check against measurements. r²SCAN gave 9 of 13 bindings within a factor of 1.5 (median error 18%), while H in Al, N in Fe, O in Ta and Ag in Al were 36 to 70% too weak. Differences between like cases had 13 of 16 signs right, but a median error of 53%, where 50% was allowed. That covers only the hosts Al, Fe, Ni, Cu, Ag, Ta and W. In a test with embedded-atom potentials, this cell bound a vacancy 15% more strongly in Al and 26% more strongly in Cu than a cell over twice as wide. In 5 DFT repeats, a line at least half as long again changed the binding by 0.015 eV (3%) on average. In 11 random cases, a search twice as wide and from another seed changed none by over 0.03 eV (3%). On nine bindings in Al, Cu, Mo and W, eight of them in smaller cells, r²SCAN in VASP differed by 0.012 eV (2%) on average, and by at most 0.035 eV (9%). On 27 in Al, Nb and Ta it differed by 0.029 eV (4%) on average, and most for Fe, whose moments differed too: by 0.12 eV (14%) in Ta, and by 0.23 eV in Nb, where our DFT code found no binding. In 58 tests of r²SCAN, PBEsol and RPBE on small cells, these settings gave forces within 0.5% of those at 600 eV with the default cores.", "binding_energy_eV": {"PBEsol": 0.85, "r²SCAN": 0.83, "RPBE": 0.7}, "agreement": "All find attraction. They span 0.15 eV, or 19% of their mean size.", "by_place": {"about": "PBEsol's binding at each unlike place that it relaxed, on the relaxations' mesh, plus the finer meshes' change of the best place's binding. So the other rows can be 0.1 eV off.", "columns": ["x from the core's middle (Å)", "y", "the clean site's volume (% over the crystal's)", "nearest atoms", "binding (eV)"], "rows": [[-3.3, 2.8, 4.4, "6 Pt at 2.08–2.29 Å", 0.85], [2.2, 1.3, 4.1, "6 Pt at 2.05–2.31 Å", 0.82], [-0.5, 1.1, 3.1, "6 Pt at 2.05–2.22 Å", 0.79], [-5.8, 2.9, 3.0, "6 Pt at 2.07–2.27 Å", 0.61]]}, "structures_in_PBEsol": {"about": "Of the main states. Atoms are given in Å from the guest, with z along the line, and at the core y normal to {111}. The crystal's nearest neighbours are 2.77 Å apart. An interstitial's clean site is the six nearest atoms of the clean cell. A Löwdin charge depends on its basis, and suits only a comparison of the two places.", "clean_core": {"atoms_unlike_the_crystal's_by_common_neighbour_analysis_in_2.77_ang_of_line": {"hcp": 4, "other": 3}}, "at_the_core": {"ang_from_the_core's_middle": 4.3, "side": "away from the extra half-plane (stretched)", "clean_site's_Voronoi_volume_percent_over_the_crystal's": 4.4, "nearest_atoms": "6 Pt at 2.08–2.29 Å", "host_atoms_that_moved_over_0.3_bonds": 0, "Lowdin_charge_e": -0.78, "moment_added_to_the_cell_muB": 0.0, "atoms": ["B 0.00 0.00 0.00", "Pt -1.23 -0.89 1.42", "Pt -1.20 -0.89 -1.46", "Pt 0.82 1.30 -1.42", "Pt 1.91 -0.87 -0.03", "Pt 0.81 1.30 1.47", "Pt -1.83 1.38 0.03", "Pt -0.97 -3.19 -0.07", "Pt 1.79 -0.88 2.74", "Pt 1.79 -0.88 -2.84", "Pt -0.07 3.52 0.12", "Pt -1.83 1.38 -2.76", "Pt -1.83 1.38 2.82", "Pt 1.29 -3.16 1.26", "Pt 3.44 1.34 0.24", "Pt 1.29 -3.15 -1.50", "Pt -3.71 -0.77 0.03"]}, "in_the_perfect_crystal": {"nearest_atoms": "6 Pt at 2.07 Å", "host_atoms_that_moved_over_0.3_bonds": 0, "Lowdin_charge_e": -0.81, "moment_added_to_the_cell_muB": 0.0, "atoms": ["B 0.00 0.00 0.00", "Pt 0.85 1.20 1.45", "Pt -0.85 -1.20 -1.45", "Pt -0.85 -1.20 1.45", "Pt 0.85 1.20 -1.45", "Pt 1.69 -1.20 0.00", "Pt -1.69 1.20 0.00", "Pt -1.62 1.15 2.78", "Pt 1.62 -1.15 -2.78", "Pt 1.62 -1.15 2.79", "Pt -1.62 1.15 -2.79", "Pt -3.24 -1.14 0.00", "Pt 3.24 1.14 0.00", "Pt 0.00 -3.43 0.00", "Pt 0.00 3.43 0.00"]}}, "run_times": ["PBEsol relaxation of the host alone in the dipole's cell, with a search for lower electronic states, in our DFT code (630 atoms): 167 s on one H200.", "a search of a defect's sites and shapes, with the learned potential PET-MAD, 2 runs (243 to 630 atoms): 241 to 333 s each on 16 vCPUs (Intel Xeon).", "PBEsol relaxation of the defect in the dipole's cell, with a search for lower electronic states, in our DFT code, 4 runs (631 atoms): 161 to 178 s each on one H100.", "PBEsol single point of the host alone in the dipole's cell, on a finer mesh, in our DFT code (630 atoms): 90 s on one H200.", "PBEsol single point of the defect in the dipole's cell, on a finer mesh, in our DFT code, 3 runs (631 atoms): 171 to 176 s each on one H100.", "r²SCAN single point of the defect in the dipole's cell, with a search for lower electronic states, in our DFT code (631 atoms): 271 s on one H100.", "r²SCAN single point of the host alone in the dipole's cell, with a search for lower electronic states, in our DFT code (630 atoms): 267 s on one H100.", "RPBE single point of the defect in the dipole's cell, with a search for lower electronic states, in our DFT code (631 atoms): 142 s on one H100.", "RPBE single point of the host alone in the dipole's cell, with a search for lower electronic states, in our DFT code (630 atoms): 136 s on one H100.", "PBEsol relaxation of the host alone in the perfect supercell, with a search for lower electronic states, in our DFT code (243 atoms): 576 s on 16 vCPUs (AMD EPYC).", "PBEsol relaxation of the defect in the perfect supercell, with a search for lower electronic states, in our DFT code (244 atoms): 27 s on one H100.", "PBEsol single point of the host alone in the perfect supercell, on a finer mesh, in our DFT code (243 atoms): 25 s on one H200.", "PBEsol single point of the defect in the perfect supercell, on a finer mesh, in our DFT code (244 atoms): 26 s on one H100.", "r²SCAN single point of the defect in the perfect supercell, with a search for lower electronic states, in our DFT code (244 atoms): 40 s on one H100.", "r²SCAN single point of the host alone in the perfect supercell, with a search for lower electronic states, in our DFT code (243 atoms): 1,167 s on 16 vCPUs (AMD EPYC).", "RPBE single point of the defect in the perfect supercell, with a search for lower electronic states, in our DFT code (244 atoms): 23 s on one H100.", "RPBE single point of the host alone in the perfect supercell, with a search for lower electronic states, in our DFT code (243 atoms): 668 s on 16 vCPUs (AMD EPYC)."]}